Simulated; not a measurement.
{"material": "amorphous Sb₂₃Si₉Ge₇Se₃₄.₂S₂₆.₈", "family": "chalcogenide glasses", "design": {"Ge": 7, "As": 0, "Sb": 23, "Si": 9, "Ga": 0, "chalcogens": {"Se": 56, "S": 44}}, "nominal_atomic_percent": {"Sb": 23, "Si": 9, "Ge": 7, "Se": 34.16, "S": 26.84}, "method": "One small cell of this glass, which a learned potential quenched from the melt. r²SCAN-D3 in the DFT code relaxed the atoms without spin, in a cell whose volume the potential had set, and HSE06 was run on the result. A gap lies between a cell's highest filled and lowest empty levels at Γ. The gap without tail states leaves about four orbitals per hundred atoms out of each band. The formation energy is from the elements' crystals, with no correction. The quench is many orders of magnitude faster than any real melt's, and the glass has no hydrogen or pores, so a deposited film may be denser or lighter. This composition may crystallise or unmix when it is really melted. In tests r²SCAN-D3 lowered the potential's resting cells by 20 to 75 meV/atom, so the potential's structures are approximate.", "check_against_measurements": "None of these values has been checked against measurements.", "atoms_in_the_cell": {"Ge": 5, "S": 21, "Sb": 18, "Se": 26, "Si": 7}, "shows_crystalline_order": false, "formation_energy_ev_per_atom": -0.295, "r2scan_gap_ev": 1.07, "r2scan_gap_without_tail_states_ev": 1.917, "hse06_gap_ev": 1.456, "hse06_gap_without_tail_states_ev": 2.373, "relaxation": {"converged": true, "steps": 24, "energy_change_ev": -4.585, "largest_force_left_ev_per_angstrom": 0.053}, "structure_from_the_learned_potential": {"cubic_cell_side_angstrom": 13.243, "positions_angstrom": {"Ge": [[13.013, 12.428, 0.41], [6.641, 12.036, 9.171], [3.709, 4.928, 0.739], [6.783, 13.007, 2.26], [7.663, 5.327, 4.007]], "S": [[8.39, 12.241, 0.91], [3.699, 10.761, 12.552], [9.612, 3.158, 6.3], [2.452, 11.979, 2.603], [8.482, 4.091, 2.343], [10.612, 10.05, 12.979], [3.363, 11.308, 5.701], [12.6, 8.466, 2.259], [5.688, 10.094, 9.738], [5.801, 11.242, 3.241], [4.865, 4.103, 2.514], [9.518, 7.189, 1.222], [4.6, 1.054, 4.461], [4.882, 7.467, 7.593], [2.422, 11.574, 9.585], [1.542, 1.789, 9.929], [11.898, 10.365, 9.867], [2.053, 2.175, 2.498], [4.678, 6.821, 0.115], [8.897, 8.418, 10.573], [1.56, 0.559, 13.07]], "Sb": [[12.22, 9.652, 7.49], [1.563, 10.41, 4.296], [8.867, 8.338, 8.073], [1.652, 8.096, 1.284], [9.949, 12.375, 2.817], [2.76, 8.66, 7.98], [3.729, 5.604, 6.506], [9.34, 5.21, 10.351], [2.094, 4.182, 10.242], [10.634, 5.207, 2.554], [9.056, 12.821, 7.041], [7.488, 3.153, 7.514], [8.669, 8.468, 3.374], [10.541, 1.893, 12.897], [1.787, 4.269, 3.76], [0.59, 2.603, 6.876], [5.404, 5.793, 11.228], [1.575, 10.161, 11.413]], "Se": [[12.015, 0.83, 7.537], [2.415, 7.878, 10.429], [7.564, 4.768, 12.181], [10.036, 10.532, 6.179], [1.37, 5.388, 1.301], [6.258, 3.952, 5.328], [5.361, 0.211, 10.565], [7.703, 5.697, 8.378], [5.232, 0.968, 0.918], [12.426, 4.272, 8.299], [3.977, 3.874, 8.431], [11.785, 0.04, 11.442], [11.698, 0.931, 1.878], [11.225, 7.32, 7.942], [8.933, 12.184, 9.584], [9.714, 6.43, 4.814], [1.382, 6.618, 7.081], [2.87, 8.278, 3.546], [4.018, 3.495, 12.044], [12.569, 3.423, 12.338], [9.483, 2.546, 9.878], [12.718, 3.513, 4.645], [12.119, 7.208, 11.95], [6.456, 12.368, 6.861], [8.235, 0.804, 3.837], [6.42, 7.218, 3.341]], "Si": [[10.802, 2.714, 7.998], [4.069, 12.267, 3.95], [10.88, 8.979, 11.114], [4.282, 11.437, 10.642], [0.343, 1.511, 11.654], [11.328, 8.237, 0.602], [4.158, 2.058, 2.61]]}}, "structure_relaxed_by_dft": {"cubic_cell_side_angstrom": 13.243, "positions_angstrom": {"Ge": [[12.936, 12.412, 0.489], [6.413, 12.309, 8.974], [3.879, 5.281, 0.731], [6.47, 13.134, 2.155], [7.846, 5.199, 4.325]], "S": [[7.976, 12.264, 0.749], [3.762, 10.572, 12.531], [9.98, 3.511, 6.492], [1.876, 12.276, 3.038], [8.517, 4.017, 2.523], [10.64, 10.152, 13.018], [3.374, 11.601, 5.927], [12.479, 8.418, 2.391], [5.414, 10.303, 9.401], [5.323, 11.45, 3.072], [4.733, 4.381, 2.671], [9.484, 7.222, 1.204], [4.303, 1.354, 4.4], [5.051, 7.336, 7.762], [2.175, 11.615, 9.759], [1.552, 1.598, 9.955], [11.951, 10.283, 9.837], [1.875, 2.661, 2.22], [5.303, 6.764, 0.007], [8.899, 8.492, 10.652], [1.618, 0.358, 13.174]], "Sb": [[12.457, 9.029, 7.663], [1.403, 10.624, 4.801], [8.957, 7.934, 8.187], [1.59, 8.599, 1.507], [9.622, 12.453, 2.571], [2.966, 8.624, 8.056], [3.972, 5.506, 6.537], [9.371, 4.926, 10.591], [1.676, 4.022, 9.67], [10.688, 4.88, 2.013], [9.016, 13.03, 6.805], [8.016, 2.392, 7.598], [8.855, 8.29, 3.556], [10.675, 2.579, 0.052], [1.639, 4.555, 3.881], [0.833, 2.324, 5.541], [5.504, 5.39, 11.119], [1.513, 10.087, 11.541]], "Se": [[11.72, 0.354, 7.371], [2.128, 7.817, 10.377], [7.407, 3.787, 11.87], [10.761, 9.954, 6.12], [1.628, 6.058, 0.958], [6.579, 3.696, 5.604], [5.252, 0.199, 10.726], [7.826, 5.592, 8.671], [5.068, 1.286, 0.862], [13.175, 3.862, 7.52], [3.858, 3.577, 8.337], [11.875, 13.233, 11.623], [11.502, 1.011, 2.02], [11.288, 6.822, 8.346], [8.726, 12.152, 9.26], [9.747, 6.448, 5.11], [1.638, 6.612, 6.998], [2.654, 8.522, 3.821], [3.714, 3.732, 12.172], [12.984, 3.423, 12.521], [10.192, 2.494, 9.824], [12.42, 3.835, 4.174], [12.157, 7.32, 12.065], [6.07, 13.199, 6.87], [7.979, 0.81, 3.749], [6.568, 7.134, 3.665]], "Si": [[11.285, 2.493, 7.808], [3.759, 12.528, 4.047], [10.87, 9.049, 11.151], [4.124, 11.477, 10.665], [0.435, 1.35, 11.754], [11.268, 8.316, 0.653], [3.947, 2.363, 2.529]]}}, "run_times": ["a learned potential's quench at 0.5 K/ps in LAMMPS, 4 melts to a run, 4 runs (399 to 401 atoms): 4,468 to 4,706 s each on 4 vCPUs (Intel Xeon).", "a learned potential's quench of 6 small cells in LAMMPS (79 atoms): 231 s on 4 vCPUs (AMD EPYC).", "r²SCAN-D3 relaxation, 6 runs (77 to 79 atoms): 190 to 430 s each on 16 vCPUs (AMD EPYC, Intel Xeon).", "r²SCAN-D3 single point, 6 runs (77 to 79 atoms): 10 to 22 s each on 16 vCPUs (AMD EPYC, Intel Xeon).", "HSE06 single point, 6 runs (77 to 79 atoms): 26 to 43 s each on 16 vCPUs (AMD EPYC, Intel Xeon)."]}